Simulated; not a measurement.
{"formula": "Y5Sn3P", "space_group": "P6_3/mcm", "property": "electric field gradients and quadrupole couplings", "method": {"name": "r²SCAN", "program": "dft", "known_error": "In our tests on 74 crystals, 83 quadrupole couplings of various elements lay typically 10% from the measured ones, and within 25% four times in five, though small ones can be far off."}, "notes": ["The gradients are for atoms at rest. Vzz is the tensor's principal value of largest size. A site's number counts its element's sites in the structure's order.", "Spin–orbit coupling is left out, which can move the gradients at and beside Sn. In our tests it moved some heavy elements' by next to nothing, and Bi's in Bi₂Se₃ by over half."], "caution": "Some of these results are doubtful; see the notes after them.", "values": {"sites": {"Y1": {"Vzz_1e21_V_per_m2": -1.73, "asymmetry": 0.0}, "Y2": {"Vzz_1e21_V_per_m2": -5.43, "asymmetry": 0.43}, "Sn": {"Vzz_1e21_V_per_m2": 11.3, "asymmetry": 0.04}, "P": {"Vzz_1e21_V_per_m2": -1.3, "asymmetry": 0.0, "Vzz_axis": "along c"}}}, "structure": {"cell": {"a": 9.03, "c": 6.833}, "sites": [["Y", "4d", "1/3", "2/3", 0], ["Y", "6g", 0.2385, 0, 0.25], ["Sn", "6g", 0.598, 0, 0.25], ["P", "2b", 0, 0, 0]], "relaxed_in": "r²SCAN", "starting_structure": "a guess, made by putting other elements into another crystal's structure, and relaxing or resizing it with learned potentials"}, "ground_state": {"method": "r²SCAN", "program": "dft", "energy_above_hull_meV_per_atom": 0, "magnetic_order": "none"}, "notes_on_the_results": {"notes": ["By Löwdin's projections, P's p orbital along the axis of Vzz holds 1.32 electrons, and the two across it 1.33 each on average. These counts move charge from anions to cations, so they compare only between sites with like neighbours, and to about 0.03 electron. In our tests an imbalance of under 0.2 electron followed the gradient poorly.", "At Y1, Y2 and Sn, a coarser mesh of k-points may change the gradient by up to a quarter, or by 0.04 × 10²¹ V/m² where it is small.", "The remaining notes are on the crystal's structure and ground state.", "The ground state's bands, in r²SCAN, touch or overlap only slightly, and that functional can close a real gap."]}, "run_times": {"this_property": ["r²SCAN single point with electric field gradients, 2 runs (18 atoms): 16 s (288 k-points) and 20 s (490 k-points) on 16 vCPUs (AMD EPYC).", "r²SCAN single point (18 atoms, 288 k-points): 17 s on 16 vCPUs (AMD EPYC).", "Together these used 14 vCPU-minutes."]}}